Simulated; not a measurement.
{"formula": "Fr2KScI6", "space_group": "Fm-3m", "property": "band gap", "method": {"name": "HSE06, without phonons or spin–orbit coupling, but for the values that name the coupling", "program": "dft", "known_error": "In our tests on 150 semiconductors to which it gave 1 to 4 eV, HSE06 missed the measured gap by 0.3 eV on average, and was up to about 1 eV too narrow in ionic ones."}, "notes": ["The change that spin–orbit coupling makes to the gap is from HSE06 made self-consistent with it.", "In our tests on 16 gaps under 4 eV, HSE06 with the coupling was 0.2 eV narrower than measured on average, and it can be 1 eV narrower in an ionic crystal.", "The remaining notes are on the crystal's structure and ground state.", "Nearly all the compounds of Fr from which the hull is built are copies of like elements' compounds, so a missing competing phase is likelier than usual."], "values": {"band_gap_eV": 3.53, "gap_type": "indirect, but nearly direct", "valence_top_at": "Γ", "conduction_bottom_at": "X", "least_direct_gap_eV": 3.55, "least_direct_gap_at": "X", "band_gap_with_spin_orbit_eV": 3.33, "gap_type_with_spin_orbit": "indirect", "least_direct_gap_with_spin_orbit_eV": 3.36}, "structure": {"cell": {"a": 12.28}, "sites": [["Fr", "8c", 0.25, 0.25, 0.25], ["K", "4a", 0, 0, 0], ["Sc", "4b", 0.5, 0.5, 0.5], ["I", "24e", 0.2665, 0, 0]], "relaxed_in": "r²SCAN+rVV10", "starting_structure": "a guess, made by putting other elements into another crystal's structure, with its cell estimated from like compounds, by learned potentials and a fit to DFT's volumes"}, "ground_state": {"method": "r²SCAN+rVV10", "program": "dft", "energy_above_hull_meV_per_atom": 32, "band_gap_eV": 2.71, "band_gap_with_spin_orbit_eV": 2.52, "magnetic_order": "none"}, "run_times": {"this_property": ["HSE06 single point with band energies (10 atoms, 3×3×3 k-mesh, bands at 3 k-points): 18 s on 32 vCPUs (Intel Xeon).", "HSE06 single point (10 atoms, 2×2×2 k-mesh): 5 s on 16 vCPUs (AMD EPYC).", "HSE06+SOC single point (10 atoms, 2×2×2 k-mesh): 2.8 min on 32 vCPUs (Intel Xeon).", "Together these used 99 vCPU-minutes."]}}